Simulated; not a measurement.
{"series": "Adsorption of the compounds MCl4 on bare wurtzite ZnO(10-10)", "what_changes": "the central atom M", "about": "These values are gathered from the members' own records, and the series may have further members that aren't given here. A pair of members is compared in the methods that have both. The methods disagree on it if two put it in opposite orders, each by more than any stated margin, and it's otherwise too close to tell if one is within that margin. Signs are counted likewise. A percentage is null where the mean size is within the margin. Agreement between methods doesn't show that they're right.", "quantities": [{"quantity": "adsorption energy, in eV", "methods_and_checks": ["Plane-wave PAW DFT, with one adsorbate in a periodic slab's cell. A learned potential proposed the poses, r²SCAN+rVV10 relaxed the best, and the other functionals took its lowest structure, which they relaxed again on metals and left as it was elsewhere, so another form may be lower in them. Each value is for the lowest structure found in which the adsorbate stays whole, counted from the clean slab and the free adsorbate, and is negative for binding. A member that reacted in every start, or in effect in its lowest structure, is missing. Reactions weren't searched for and no barrier was calculated, so a member with no remark on a lower product may be only metastable too. Members can also differ in their cell, as each one's coverage shows, and unlike surfaces in their slab's thickness and in how fully they're ended."], "members": [{"member": "SiCl4", "note": "0.7 per nm²; Cl partly bonded to the surface's Zn at 2.69 Å; the search also met a lower product of a reaction, at -2.75 eV in r²SCAN+rVV10; its class is unchecked against measurements", "r²SCAN+rVV10": -0.72, "rev-vdW-DF2": -0.54, "RPBE-D3": -0.52, "HSE06-D3": -0.78, "ωB97M-V": -0.7}, {"member": "TiCl4", "note": "0.7 per nm²; Ti bonded to the surface's O at 1.87 Å; the search also met a lower product of a reaction, at -3.44 eV in r²SCAN+rVV10; its class is unchecked against measurements", "r²SCAN+rVV10": -3.33, "rev-vdW-DF2": -2.79, "RPBE-D3": -2.83, "HSE06-D3": -3.5, "ωB97M-V": -3.4}, {"member": "ZrCl4", "note": "0.7 per nm²; Zr bonded to the surface's O at 2.02 Å; its class is unchecked against measurements", "r²SCAN+rVV10": -4.12, "rev-vdW-DF2": -3.54, "RPBE-D3": -3.49, "HSE06-D3": -4.33, "ωB97M-V": -4.3}, {"member": "HfCl4", "note": "0.7 per nm²; Hf bonded to the surface's O at 2.02 Å; its class is unchecked against measurements", "r²SCAN+rVV10": -4.05, "rev-vdW-DF2": -3.44, "RPBE-D3": -3.36, "HSE06-D3": -4.24, "ωB97M-V": -4.22}], "agreement": {"margin": 0.05, "all methods": {"on_each_member's_sign": {"agree": 4, "disagree": 0}, "on_each_pair's_order": {"agree": 6, "disagree": 0}}, "rev-vdW-DF2 against r²SCAN+rVV10": {"on_each_member's_sign": {"agree": 4, "disagree": 0}, "on_each_pair's_order": {"agree": 6, "disagree": 0}, "mean_difference": 0.477, "mean_absolute_difference_as_percent_of_the_mean_size": 15.6, "mean_absolute_difference_in_changes_between_members_as_percent_of_their_mean_size": 12.2}, "RPBE-D3 against r²SCAN+rVV10": {"on_each_member's_sign": {"agree": 4, "disagree": 0}, "on_each_pair's_order": {"agree": 6, "disagree": 0}, "mean_difference": 0.505, "mean_absolute_difference_as_percent_of_the_mean_size": 16.5, "mean_absolute_difference_in_changes_between_members_as_percent_of_their_mean_size": 14.7}, "HSE06-D3 against r²SCAN+rVV10": {"on_each_member's_sign": {"agree": 4, "disagree": 0}, "on_each_pair's_order": {"agree": 6, "disagree": 0}, "mean_difference": -0.158, "mean_absolute_difference_as_percent_of_the_mean_size": 5.2, "mean_absolute_difference_in_changes_between_members_as_percent_of_their_mean_size": 4.3}, "ωB97M-V against r²SCAN+rVV10": {"on_each_member's_sign": {"agree": 4, "disagree": 0}, "on_each_pair's_order": {"agree": 6, "disagree": 0}, "mean_difference": -0.1, "mean_absolute_difference_as_percent_of_the_mean_size": 3.6, "mean_absolute_difference_in_changes_between_members_as_percent_of_their_mean_size": 6.4}}}]}